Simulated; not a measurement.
{"formula": "FrBiCl14", "space_group": "P1", "property": "orbital make-up of the electronic states", "method": {"name": "r²SCAN+rVV10, with Löwdin's projections of the states", "program": "our DFT code", "known_error": "In our tests on 61 crystals, our DFT code and VASP agreed within 0.05 eV on a centre and 1 point on a share nine times in ten, but another choice of orbitals often changes a share by 10 to 60% of itself, and typically moves a centre by 0.1 eV, or by 0.3 for an early metal's d and 0.7 for a metal's p."}, "notes": ["Our DFT code projects the states on free atoms' orbitals, made orthogonal by Löwdin's method, and our own script averages over energy, so counts and shares are approximate.", "A shell's centre is the mean energy of the middle 80% of its filled states, over all its element's atoms, and its marks are the means around their 10% and 90% points. Its count includes its share of the bonds, so a formally empty shell has one too.", "Energies are from the valence-band top, and states are counted down to −17 eV. A shell may have gaps between its marks, so its centre is a mean and needn't be a level. Weight in a distant band can pull a mark far out, and the centre too.", "The shares of the highest filled and the lowest empty state are means over any states that are degenerate with them. Those within 0.3 eV can differ, since a flatter band nearby can outweigh that state.", "The rest of the states lies in shells that aren't named, such as most elements' outer s, or in no orbital, as between the atoms. Most metals' empty p shells aren't projected on, so their neighbours' counts and shares take in part of that weight.", "These states are calculated without spin–orbit coupling, which would split Bi 6p.", "The remaining notes are on the crystal's structure and ground state.", "Nearly all the compounds of Fr from which the hull is built are copies of like elements' compounds, so a missing competing phase is likelier than usual.", "DFT overbinds the Cl₃⁻ ion. In our test of the free ion, Cl⁻ and Cl₂ bind by 1.07 eV in CCSD(T), but by 1.50 in r²SCAN and 1.29 in HSE06. So a crystal that holds it can seem more stable than it is, by about that difference for each ion. In our tests on three salts of Br₃⁻ and I₃⁻, which are measured from the solid halogens, r²SCAN and HSE06 differed by under 0.1 eV, against 0.6 to 0.7 for those of F₃⁻.", "The gap of a halide in r²SCAN+rVV10 is typically 25 to 35% too narrow, by our tests."], "caution": "The crystal's structure or ground state is in some doubt; see the notes after the results.", "structure": {"cell": {"a": 7.265, "b": 8.389, "c": 9.569, "alpha": 107.05, "beta": 100.92, "gamma": 94.42}, "sites": [["Fr", "1a", 0, 0, 0], ["Bi", "1a", 0.486, 0.3808, 0.8188], ["Cl", "1a", -0.0403, 0.4449, 0.1745], ["Cl", "1a", 0.0772, 0.3501, 0.343], ["Cl", "1a", 0.1172, 0.3005, 0.6768], ["Cl", "1a", 0.1923, 0.7766, 0.2907], ["Cl", "1a", 0.3345, 0.0122, 0.3534], ["Cl", "1a", 0.3568, 0.7128, 0.9727], ["Cl", "1a", 0.4135, 0.3396, 0.0492], ["Cl", "1a", 0.4598, 0.8798, 0.8706], ["Cl", "1a", 0.4932, 0.3895, 0.4647], ["Cl", "1a", 0.5978, 0.0874, 0.7478], ["Cl", "1a", 0.7596, 0.3546, 0.5608], ["Cl", "1a", 0.8208, 0.5707, 0.9604], ["Cl", "1a", 0.9505, 0.7143, 0.6079], ["Cl", "1a", 1.0305, 0.9613, 0.6275]], "relaxed_in": "r²SCAN+rVV10", "starting_structure": "a guess, made by putting other elements into another crystal's structure, with its cell estimated from like compounds, by learned potentials and a fit to DFT's volumes"}, "values": {"filled_shells": {"Bi 6s": {"electrons_per_atom": 1.9, "centre_eV": -9.05, "lower_mark_eV": -13.6, "upper_mark_eV": -2.2}, "Bi 6p": {"electrons_per_atom": 1.8, "centre_eV": null, "lower_mark_eV": null, "upper_mark_eV": -2.0}, "Cl 3p": {"electrons_per_atom": 5.1, "centre_eV": -2.1, "lower_mark_eV": -5.1, "upper_mark_eV": -0.3}}, "shares_within_0.3_eV_of_the_valence_band_top_percent": {"Cl 3p": 97, "Bi 6s": 2, "the rest": 1}, "shares_within_0.3_eV_of_the_conduction_band_bottom_percent": {"Cl 3p": 89, "Bi 6p": 3, "the rest": 8}, "shares_of_the_highest_filled_state_percent": {"Cl 3p": 95, "Bi 6s": 3, "Bi 6p": 1, "the rest": 1}, "shares_of_the_lowest_empty_state_percent": {"Cl 3p": 88, "Bi 6p": 4, "the rest": 8}}, "ground_state": {"method": "r²SCAN+rVV10", "program": "our DFT code", "energy_above_hull_meV_per_atom": 69, "magnetic_order": "none"}, "notes_on_the_results": {"notes": ["Part of Bi 6p lies far down, among the s bands, which pull its lower mark down to −13.9 eV, and can pull its centre too, which comes out at −4.24 eV, so neither is given as a value.", "The remaining notes are on the crystal's structure and ground state.", "The crystal's relaxation moved far from the starting structure."]}, "run_times": {"this_property": ["Our DFT code, r²SCAN+rVV10 single point with density of states (16 atoms, 48 k-points, 392-point k-mesh for the density of states): 3.8 min on 16 vCPUs (Intel Xeon)."]}}